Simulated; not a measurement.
{"formula": "Li3InH6", "space_group": "P2_1/c", "property": "band gap", "method": {"name": "HSE06, without phonons or spin–orbit coupling, but for the values that name the coupling", "program": "dft", "known_error": "In our tests on 150 semiconductors to which it gave 1 to 4 eV, HSE06 missed the measured gap by 0.3 eV on average, and was up to about 1 eV too narrow in ionic ones."}, "notes": ["HSE06's band edges were sought on its k-mesh, at points where the ground state's bands lie at or near their edges, and where its own levels pointed to a narrower gap. So a place that symmetry doesn't fix is usually taken from those bands, and is only rough.", "Coordinates of k are in the reciprocal axes of the conventional cell."], "structure": {"cell": {"a": 4.973, "b": 5.133, "c": 9.063, "beta": 124.4}, "sites": [["Li", "2a", 0, 0, 0], ["Li", "4e", 0.2216, 0.0527, 0.7139], ["In", "2d", 0.5, 0, 0.5], ["H", "4e", 0.1265, 0.0934, 0.2641], ["H", "4e", 0.2053, 0.6773, 0.0384], ["H", "4e", 0.4253, 0.1932, 0.1033]], "relaxed_in": "r²SCAN", "starting_structure": "a guess, made by putting other elements into a known structure and scaling its cell"}, "values": {"band_gap_eV": 3.66, "gap_type": "indirect", "valence_top_at": "near k = (0.13, 0.1, 0.05)", "conduction_bottom_at": "zone-boundary point k = (0.5, 0, −1)", "least_direct_gap_eV": 3.9, "least_direct_gap_at": "Γ", "band_gap_with_spin_orbit_eV": 3.66}, "ground_state": {"method": "r²SCAN", "program": "dft", "energy_above_hull_meV_per_atom": 125, "band_gap_eV": 3.18, "magnetic_order": "none"}, "notes_on_the_results": {"notes": ["Spin–orbit coupling doesn't change the gap in r²SCAN on this structure, and so is taken not to change HSE06's."]}, "run_times": {"this_property": ["HSE06 single point with band energies (20 atoms, 36 k-points, bands at 10 k-points): 13 s on 16 vCPUs (Intel Xeon).", "r²SCAN+SOC single point with band energies (20 atoms, 60 k-points, with a search for the band edges over many further k-points): 5 s on 16 vCPUs (AMD EPYC).", "Together these used 4.8 vCPU-minutes.", "Of these, the runs added for a study of the band edges with spin–orbit coupling (methods run: r²SCAN+SOC) used 80 vCPU-seconds.", "A calculation may also rest on runs that weren't added for it."]}}